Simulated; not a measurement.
{"solid": "Al2O3", "about": "A crystal that was tested as a rival to conductors in their atomic layer deposition. It may be unstable, or no solid at these temperatures. It was relaxed from 3 structures of databases, of which the lowest goes on, with no shaking. No other forms were searched, so this needn't be the lowest or the usual one.", "method": "Plane-wave PAW DFT, with no Hubbard U or spin–orbit coupling. rev-vdW-DF2 made the structures, and the other functionals are single points on those. Each energy had a search for lower electronic states, and is extrapolated to no smearing. optB88-vdW is close kin to rev-vdW-DF2, so their agreement shows little, and RPBE has no dispersion, which leaves layered and molecular crystals strained or unbound. Every functional's thermal terms come from rev-vdW-DF2's harmonic phonons (by phonopy), at a fixed volume, with no electronic, magnetic or configurational entropy. Melting, sublimation and other changes of phase are ignored.", "lab_check": "This sort of solid hasn't been checked against measurements here.", "formation_in_eV_an_atom": {"from": "solid Al and O₂ as an ideal gas at 1 bar", "static_energy": {"rev-vdW-DF2": -3.21, "r²SCAN+rVV10": -3.37, "optB88-vdW": -3.335, "RPBE": -2.765}, "agreement_on_that": "The methods agree on the sign, and range over 0.60 eV an atom, or 19% of their mean.", "enthalpy_at_298_K": {"rev-vdW-DF2": -3.187, "r²SCAN+rVV10": -3.347, "optB88-vdW": -3.313, "RPBE": -2.743}, "free_energy_at_200_°C": {"rev-vdW-DF2": -2.883, "r²SCAN+rVV10": -3.043, "optB88-vdW": -3.009, "RPBE": -2.439}, "free_energy_at_300_°C": {"rev-vdW-DF2": -2.819, "r²SCAN+rVV10": -2.98, "optB88-vdW": -2.945, "RPBE": -2.375}, "free_energy_at_400_°C": {"rev-vdW-DF2": -2.756, "r²SCAN+rVV10": -2.916, "optB88-vdW": -2.881, "RPBE": -2.311}}, "in_rev-vdW-DF2": {"space_group": "R-3c (167)", "volume_in_Å³_an_atom": 8.65, "shortest_distances_in_Å": {"Al–Al": 2.672, "Al–O": 1.866, "O–O": 2.541}, "structure": {"cell": {"a_Å": 5.158, "b_Å": 5.158, "c_Å": 5.158, "alpha": 55.348, "beta": 55.348, "gamma": 55.348}, "fractional_positions": "Al 0.6477 0.6477 0.6477; Al 0.8523 0.8523 0.8523; Al 0.1477 0.1477 0.1477; Al 0.3523 0.3523 0.3523; O 0.4438 0.0562 0.7500; O 0.9438 0.2500 0.5562; O 0.0562 0.7500 0.4438; O 0.7500 0.4438 0.0562; O 0.2500 0.5562 0.9438; O 0.5562 0.9438 0.2500"}, "other_forms": [{"space_group": "C2/m (12)", "higher_by_eV_an_atom": 0.02}, {"space_group": "Pna2_1 (33)", "higher_by_eV_an_atom": 0.022}], "phonons": {"atoms_in_the_supercell": 60, "highest_in_cm⁻¹_with_no_LO–TO_splitting": 815, "zero_point_energy_in_eV_an_atom": 0.09, "entropy_at_298_K_in_J/K_a_mole_of_formula_units": 54.1}}, "Kohn–Sham_gap_in_eV_on_the_k-mesh,_which_can_miss_the_band_edges_or_a_crossing": {"rev-vdW-DF2": 6.07, "r²SCAN+rVV10": 6.85, "optB88-vdW": 6.18, "RPBE": 6.1}, "run_times": ["rev-vdW-DF2 relaxation of a crystal, 3 runs (10 to 40 atoms): 5 to 8 s each on 16 vCPUs (AMD EPYC).", "rev-vdW-DF2 single point, with a search for lower electronic states, 3 runs (10 to 40 atoms): 7 to 13 s each on 16 vCPUs (AMD EPYC).", "r²SCAN+rVV10 single point, with a search for lower electronic states (10 atoms): 6 s on 16 vCPUs (AMD EPYC).", "optB88-vdW single point, with a search for lower electronic states (10 atoms): 7 s on 16 vCPUs (AMD EPYC).", "RPBE single point, with a search for lower electronic states (10 atoms): 5 s on 16 vCPUs (AMD EPYC).", "rev-vdW-DF2 forces for phonopy's finite displacements, in the DFT code (60 atoms): 42 s on 16 vCPUs (AMD EPYC)."]}